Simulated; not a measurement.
{"series": "Wet etching by H₂O₂ with HCl, as an oxidant, with 3 further water molecules: Si–H, with H or OH on the centre", "what_changes": "the number of OH groups on the centre", "about": "These values are gathered from the members' own records, and the series may have further members that aren't given here. A pair of members is compared in the methods that have both. The methods disagree on it if two put it in opposite orders, each by more than any stated margin, and it's otherwise too close to tell if one is within that margin. Signs are counted likewise. A percentage is null where the mean size is within the margin. Agreement between methods doesn't show that they're right.", "quantities": [{"quantity": "the free-energy barrier at 25 °C, in kJ/mol, as the largest rise from the separate reactants, their complex or an intermediate", "methods_and_checks": ["Each cluster is a free molecule, whose name gives the bond that breaks after a dash, or as atoms 1 and 2 of its SMILES, and one step's rate isn't a film's etch rate. The functionals' values are def2-TZVPD single points by PySCF 2.15.1, in SMD water unless another continuum is named, on B3LYP-D4's structures, which a learned potential proposed, and with B3LYP-D4's vibrations. Any CCSD(T) is Psi4 1.11's DLPNO, with MP2's correction to the basis limit and ωB97M-V's solvation. The separate reactants are the cluster alone, and the etchant with its waters, each at 1 mol/L but for water, which is pure. Every method's barrier is along the path whose top is the lowest found by ωB97M-V, though it may start from a minimum beside that path, and every method's highest free energy is on that same path, which needn't be the lowest by the other methods. These calculations missed their check against measurements. ωB97M-V's barriers are 13 kJ/mol (17%) off on average for molecules in water, and order 49 of 53 clearly different pairs rightly, but its differences are about as far off as the measured ones are large. Against films' etch rates it's 27 kJ/mol (30%) off for Si, Ge and their compounds, and 44 (54%) too low for metals' oxides. It orders only 24 of 35 clear pairs of films rightly, and wrongly makes nitride faster than silica in dilute HF, and Ge slower than Si in H₂O₂.", "In our oxidations by peroxides, ωB97M-V is on average 14 kJ/mol (about 12% of the barrier) above CCSD(T) at 100 highest saddles whose O–O is over 1.7 Å, by up to 49, but on average level with it at 292 shorter ones. So a barrier with a long O–O is probably too high, and its choice between two mechanisms with unlike O–O lengths is unreliable.", "The products' complex is the lowest oxidised form that was found, which may lie further steps beyond the last saddle.", "The etchant's parts start together, and the cost of bringing them together from a dilute bath is left out."], "members": [{"member": "SiH₃–H", "note": "Oxidation in one step. Its zero leaves out the coming together of Cl⁻, H₃O⁺ and H₂O₂ from a dilute bath, whose free energy is +42 kJ/mol by ωB97M-V at 1 mol/L, from three waters round each. Its record lists a doubt.", "ωB97M-V": 147.7, "PBE0-D3(BJ)": 134.9, "LC-ωPBE-D3(BJ)": 166.2, "CCSD(T)": 145.8, "ωB97M-V in C-PCM": 151.6}, {"member": "Si(OH)₃–H", "note": "Oxidation in several steps. Its zero leaves out the coming together of Cl⁻, H₃O⁺ and H₂O₂ from a dilute bath, whose free energy is +42 kJ/mol by ωB97M-V at 1 mol/L, from three waters round each.", "ωB97M-V": 111.8, "PBE0-D3(BJ)": 95.8, "r²SCAN-D4": 63.8, "LC-ωPBE-D3(BJ)": 126.4, "CCSD(T)": 107.3, "ωB97M-V in C-PCM": 105.4}]}, {"quantity": "the path's highest free energy above the separate reactants at 25 °C, in kJ/mol", "methods_and_checks": ["Each cluster is a free molecule, whose name gives the bond that breaks after a dash, or as atoms 1 and 2 of its SMILES, and one step's rate isn't a film's etch rate. The functionals' values are def2-TZVPD single points by PySCF 2.15.1, in SMD water unless another continuum is named, on B3LYP-D4's structures, which a learned potential proposed, and with B3LYP-D4's vibrations. Any CCSD(T) is Psi4 1.11's DLPNO, with MP2's correction to the basis limit and ωB97M-V's solvation. The separate reactants are the cluster alone, and the etchant with its waters, each at 1 mol/L but for water, which is pure. Every method's barrier is along the path whose top is the lowest found by ωB97M-V, though it may start from a minimum beside that path, and every method's highest free energy is on that same path, which needn't be the lowest by the other methods. These calculations missed their check against measurements. ωB97M-V's barriers are 13 kJ/mol (17%) off on average for molecules in water, and order 49 of 53 clearly different pairs rightly, but its differences are about as far off as the measured ones are large. Against films' etch rates it's 27 kJ/mol (30%) off for Si, Ge and their compounds, and 44 (54%) too low for metals' oxides. It orders only 24 of 35 clear pairs of films rightly, and wrongly makes nitride faster than silica in dilute HF, and Ge slower than Si in H₂O₂.", "In our oxidations by peroxides, ωB97M-V is on average 14 kJ/mol (about 12% of the barrier) above CCSD(T) at 100 highest saddles whose O–O is over 1.7 Å, by up to 49, but on average level with it at 292 shorter ones. So a barrier with a long O–O is probably too high, and its choice between two mechanisms with unlike O–O lengths is unreliable.", "The products' complex is the lowest oxidised form that was found, which may lie further steps beyond the last saddle.", "The etchant's parts start together, and the cost of bringing them together from a dilute bath is left out."], "members": [{"member": "SiH₃–H", "ωB97M-V": 147.7, "PBE0-D3(BJ)": 134.9, "LC-ωPBE-D3(BJ)": 166.2, "CCSD(T)": 145.8, "ωB97M-V in C-PCM": 151.6}, {"member": "Si(OH)₃–H", "ωB97M-V": 111.8, "PBE0-D3(BJ)": 95.8, "r²SCAN-D4": 63.8, "LC-ωPBE-D3(BJ)": 126.4, "CCSD(T)": 107.3, "ωB97M-V in C-PCM": 105.4}]}]}